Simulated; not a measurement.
{"property": "local vibrational modes of a defect", "host": "polar orthorhombic HfO₂", "formula": "HfO2", "defect": "Al on a site of Hf paired with an interstitial H", "symbol": "Al_Hf–H_i", "charge": "-2", "space_group_of_the_host": "Pca2_1", "series": ["Local modes of an interstitial H paired with another defect, in polar orthorhombic HfO₂", "Local modes of Al_Hf–H_i in polar orthorhombic HfO₂, by charge", "Local modes of Al_Hf–H_i(-2) across hosts"], "method": "Every value is calculated by DFT, and not measured, in the plane-wave PAW program VASP 6.6.1, and is in the meta-GGA r²SCAN unless it's under another method's name. The cell has 144 sites, on the lattice of r²SCAN in our DFT code, with one mean-value k-point, a cutoff of 500 eV and the PAW files Al, H_GW, Hf_sv_GW and O_GW_new. Its charge has a uniform background, and its forces no correction for that. Each run began with a rough one in PBEsol, from neutral atoms, whose mismatch in charge can set off a BRMIX warning there. The form and spin that it starts from were the lowest at this charge in HSE06, in a search of many sites, shapes and spins in our DFT code, on an earlier build, in which this charge is stable for some Fermi levels. That leaves out states whose carrier spreads into the host's bands. Such a search misses a lower form in about 4% of cases. r²SCAN relaxed that start, and moved the light atom (H#1) by ±0.02 Å along three axes. The other force constants began as the perfect supercell's in r²SCAN, with guessed springs for new bonds. Those that a local mode needs were then calculated, by further moves along it, until at least 95% of it lay along calculated moves. That analysis is by our own code. To compare methods, r²SCAN, the screened hybrid HSE06 and the GGAs PBEsol and RPBE were each set to relax the defect in a cell of 96 sites with one k-point, and to move it there along the highest of those modes, up to three (only the highest of a degenerate set), allowing for a small change in their shape. All keep that one lattice. Each method's own would change its values. There is no dispersion term, spin–orbit coupling, temperature or zero-point expansion of the lattice.", "lab_check": "For modes of H, r²SCAN passed a check against 43 measured lines, mostly stretches, in Si, Ge, III–V and II–VI compounds and oxides. Taking the anharmonic fundamental where one is given, it was 3.3% off on average and 12% at worst, and its changes between defects in one host were 15% off, with the right sign in all 61 that were over 3%. Ten of those stretches have only a harmonic value, which was 5% too high on average. With the same anharmonic shifts, HSE06 was about 4% off (mostly too high), PBEsol 6% (mostly too low) and RPBE 3%. Over both H and heavier atoms, 45 isotope shifts were 4.6% off. Most of the measured lines were read in abstracts, reviews and tables, and no mode in a gap of the host's bands was among them.", "known_error": "Most defects' modes in such crystals differ by under 3% between this cell and a smaller one. But among those for which the smaller was given up, as here, they differed by up to 15%, and no cell larger than this one was tried. Harder PAW files at 950 eV changed 115 defects' modes by 0.5% on average and 7% at most. Moving every atom changed three defects' by at most 0.2%. A mode near a band's edge can count as local in one cell and not in another, and one can be missed if it's weakly localised, above all in a gap, or if it lies mostly on a displaced neighbour. Under 1,000 cm⁻¹ HSE06's values, which come from its forces, are now and then rough. ", "definitions": "A local mode here lies outside the perfect crystal's phonon bands (over 1% above their top, or in a gap and 2.5% clear of them), and has at least 30% of its kinetic energy on the light atoms and their neighbours. The defect's other atoms may have modes of their own, which are given apart, and only where they were calculated and lie over 2% above the bands. The point group is that of the atoms within about 3 Å of the defect, to 0.05 Å. Modes that it makes degenerate are given as one, at their mean, since the cell's shape and its k-points can split them, and can lower the point group too. Wavenumbers are harmonic unless they're called anharmonic, and are for each element's commonest isotope. Whether a mode shows in infrared absorption or Raman scattering isn't calculated. A light atom's force constants and own wavenumbers are with every other atom held, along its three principal axes, and aren't lines of a spectrum. Its quartiles are those of the wavenumbers among which its kinetic energy along that axis is shared once all atoms move. Inside the host's bands these are rough, since they rest mostly on the perfect crystal's force constants, and are no sharp lines. A small v is a vacancy.", "notes": ["A smaller cell, of 96 sites, was tried first and given up. A light atom's bond came out 0.8% off the search's."], "structure_in_r²SCAN": {"shape": "One H lies between the sites, with 3 Hf at 1.97 to 2.17 Å and 4 O at 2.11 to 2.27 Å. One Al lies on a 7-fold site of Hf, with 6 O at 1.91 to 2.06 Å. Those two atoms are 3.32 Å apart. Of the host's other atoms, these have drawn together: Hf–O from 3.25 to 2.41 Å.", "point_group": "C1", "atoms_Å": {"H#1": "0.000 0.000 0.000", "Hf#2": "-0.142 -0.404 1.919", "O#3": "0.690 0.995 -1.727", "Hf#4": "2.045 -0.333 -0.451", "Hf#5": "-0.529 2.062 -0.431", "O#6": "0.962 -1.886 0.776", "O#7": "-1.015 1.384 1.488", "O#8": "1.684 0.582 1.411", "O#9": "-1.851 -1.346 0.605", "Al#10": "-3.292 -0.302 -0.340"}, "largest_force_left_eV/Å": 0.008}, "electrons_in_r²SCAN": {"net_spin_μB": 0, "least_gap_within_one_spin_at_the_k_point_eV": 4.39, "energies_of_other_net_spins_above_it_unrelaxed_with_96_sites_and_one_k_point_eV": {"2 μB": 4.53}}, "top_of_the_host's_phonon_bands_in_r²SCAN": "786 cm⁻¹, from the force constants of a perfect cell of 144 sites. Those lack the long-range field of the longest longitudinal optical waves, which may lie higher, or in a gap. Without that field a gap among the optical bands can also close, and a mode in it then isn't listed.", "local_modes": [{"r²SCAN_wavenumber_cm⁻¹": 1570, "degeneracy": 1, "lies": "100% above the host's phonon bands", "shares_of_its_kinetic_energy": {"H#1": 0.98}, "moves_for_a_longest_of_1": {"H#1": "-0.12 -0.35 0.93"}, "changes_of_bonds_with_those_moves": {"H#1–Hf#2": -0.99, "H#1–O#3": 0.99, "H#1–Hf#4": 0.26, "H#1–Hf#5": 0.49, "H#1–O#6": -0.57, "H#1–O#7": -0.45, "H#1–O#8": -0.41, "H#1–O#9": -0.53}, "isotopes_in_r²SCAN": [{"change": "D in place of H at H#1", "wavenumber_cm⁻¹": 1124, "shift_cm⁻¹": -446.8, "ratio_of_H's_to_D's": 1.398}], "by_method_with_96_sites_and_one_k_point_cm⁻¹": {"r²SCAN": 1547, "HSE06": 1530, "PBEsol": 1490, "RPBE": 1547, "r²SCAN with harder PAW files at 950 eV": 1539}, "methods'_range_as_%_of_their_mean": 3.8}, {"r²SCAN_wavenumber_cm⁻¹": 1197, "degeneracy": 1, "lies": "52% above the host's phonon bands", "shares_of_its_kinetic_energy": {"H#1": 0.93, "O#7": 0.02, "O#6": 0.02}, "moves_for_a_longest_of_1": {"H#1": "-0.81 0.58 0.12"}, "changes_of_bonds_with_those_moves": {"H#1–Hf#4": 0.89, "H#1–Hf#5": -0.72, "H#1–O#6": 0.82, "H#1–O#7": -0.83, "H#1–O#8": 0.39, "H#1–O#9": -0.34}, "isotopes_in_r²SCAN": [{"change": "D in place of H at H#1", "wavenumber_cm⁻¹": 884, "shift_cm⁻¹": -312.6, "ratio_of_H's_to_D's": 1.353}], "by_method_with_96_sites_and_one_k_point_cm⁻¹": {"r²SCAN": 1203, "HSE06": 1221, "PBEsol": 1162, "RPBE": 1180, "r²SCAN with harder PAW files at 950 eV": 1199}, "methods'_range_as_%_of_their_mean": 4.9}, {"r²SCAN_wavenumber_cm⁻¹": 1117, "degeneracy": 1, "lies": "42% above the host's phonon bands", "shares_of_its_kinetic_energy": {"H#1": 0.94, "O#8": 0.03}, "moves_for_a_longest_of_1": {"H#1": "-0.59 -0.73 -0.35"}, "changes_of_bonds_with_those_moves": {"H#1–Hf#2": 0.15, "H#1–O#3": 0.26, "H#1–Hf#4": 0.38, "H#1–Hf#5": 0.48, "H#1–O#6": -0.26, "H#1–O#7": 0.43, "H#1–O#8": 0.89, "H#1–O#9": -0.81}, "isotopes_in_r²SCAN": [{"change": "D in place of H at H#1", "wavenumber_cm⁻¹": 827, "shift_cm⁻¹": -289.6, "ratio_of_H's_to_D's": 1.35}, {"change": "¹⁸O in place of ¹⁶O at O#8", "wavenumber_cm⁻¹": 1115, "shift_cm⁻¹": -1.8}], "by_method_with_96_sites_and_one_k_point_cm⁻¹": {"r²SCAN": 1126, "HSE06": 1135, "PBEsol": 1066, "RPBE": 1085, "r²SCAN with harder PAW files at 950 eV": 1127}, "methods'_range_as_%_of_their_mean": 6.3}], "light_atoms_in_r²SCAN": [{"atom": "H#1", "neighbours_Å": {"Hf#2": 1.966, "O#3": 2.109, "Hf#4": 2.12, "Hf#5": 2.172, "O#6": 2.255, "O#7": 2.272, "O#8": 2.272, "O#9": 2.368}, "principal_axes": [{"axis": "-0.12 -0.35 0.93", "force_constant_eV/Å²": 8.97, "own_wavenumber_cm⁻¹": 1556, "quartiles_cm⁻¹": [1570, 1570, 1570]}, {"axis": "0.85 -0.53 -0.09", "force_constant_eV/Å²": 5.0, "own_wavenumber_cm⁻¹": 1162, "quartiles_cm⁻¹": [1200, 1200, 1200]}, {"axis": "0.52 0.78 0.35", "force_constant_eV/Å²": 4.38, "own_wavenumber_cm⁻¹": 1087, "quartiles_cm⁻¹": [1120, 1120, 1120]}], "harmonic_zero_point_energy_saved_by_D_meV": 68}], "bonds_by_method_with_96_sites_and_one_k_point_Å": {"H#1–Hf#2": {"r²SCAN": 1.978, "HSE06": 1.988, "PBEsol": 1.992, "RPBE": 1.976, "r²SCAN with harder PAW files at 950 eV": 1.978}}, "host_crystal": {"primitive_cell_Å": ["0.0000 5.0301 0.0000", "0.0000 0.0000 5.0588", "5.2461 0.0000 0.0000"], "supercell_matrices": {"144 sites": [[-2, 1, -1], [1, -2, -1], [-1, -2, 1]], "96 sites": [[0, 0, 2], [1, 2, 0], [-2, 0, 1]]}}, "run_times": ["r²SCAN relaxation, force constants and local modes, in VASP, in the small cell (97 atoms): 3,381 s on 16 vCPUs (Intel Xeon).", "r²SCAN relaxation, force constants and local modes, in VASP, in the main cell (145 atoms): 9,645 s on 32 vCPUs (AMD EPYC).", "r²SCAN relaxation and displacements, in VASP, in the small cell (97 atoms): 1,598 s on 16 vCPUs (AMD EPYC).", "HSE06 relaxation and displacements, in VASP, in the small cell (97 atoms): 6,053 s on 32 vCPUs (AMD EPYC).", "PBEsol relaxation and displacements, in VASP, in the small cell (97 atoms): 1,301 s on 16 vCPUs (AMD EPYC).", "RPBE relaxation and displacements, in VASP, in the small cell (97 atoms): 1,623 s on 16 vCPUs (AMD EPYC).", "r²SCAN relaxation and displacements, in VASP, in the small cell, with harder PAW files at 950 eV (97 atoms): 5,958 s on 16 vCPUs (AMD EPYC).", "r²SCAN single point at another spin, in VASP, in the small cell (97 atoms): 211 s on 32 vCPUs (Intel Xeon)."]}